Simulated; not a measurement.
{"material": "P6₃/mmc Cr₂AlC(0001) on P-4m2 InGaP₂(100) [zincblende (110)]", "family": "metals on semiconductors and insulators", "design": {"substrate": "InGaP2", "film": "Cr2AlC", "fit": 1}, "method": "One abrupt interface between two stoichiometric slabs in vacuum, at 0 K, with the film strained to the substrate. Indices are on the axes of each space group's standard setting. Each crystal was relaxed beforehand in r²SCAN+rVV10 in VASP. The learned potential PET-MAD ranked its faces and endings, and with D3 chose the arrangement, and but for magnetic metals and some other magnets set the film's thinning and inner displacements and each slab's far face, which DFT holds as they are. r²SCAN+rVV10 in our DFT code (PAW, 480 eV, dipole correction) relaxed up to 6 Å on each side of the interface, and the same atoms of each slab alone, for up to three pairs of endings. The values are those of the pair with the highest work of separation less the cost of its two cuts, which is the potential's less what the bare slabs gain in DFT. Band edges are those of the unstrained bulk crystals in HSE06, plus any spin–orbit shift from r²SCAN in VASP, lined up by the atoms' potentials in each slab's middle, and followed to the interface along any field there.", "check_against_measurements": {"summary": "The barriers were compared with published measurements on 249 pairs, whatever face was measured and with a pair's two barriers related by its measured gap, and were 0.45 eV off for electrons and 0.53 for holes (root mean square), with the largest misses on wide gaps. Their differences between two substrates under one metal beat predicting none, though for electrons only narrowly without the gaps of over 5 eV, but those between two metals on one substrate didn't: they were 0.44 eV off against 0.38, though 70% of those measured at 0.2 eV or more had the right sign. The works were compared with those of 62 pairs, mostly from liquid drops on ceramics or glass and then raised by 28% (the median by which the solid metals' calculated surface energies exceed their liquids' measured surface tensions), and were 0.76 J/m² too high on average, most of all on nitrides, SiC and diamond, and their differences were worse than predicting none (1.04 against 0.54 J/m²). The dipole is unchecked. Where two metals' barriers were calculated to differ by 0.65 eV or more, the measured difference was typically a third of that, so a ranking of metals is the calculation's, and may not hold in real contacts. The 25 electron barriers that were calculated at 0.6 eV or less, with 1.5 eV or more for holes, were 0.5 eV too low on average. About a fifth of the library was added after this comparison: most of its magnets, ordered alloys and semimetals, every crystal of over 24 atoms, and those with Pr, Nd or a noble gas. Eleven electron barriers with those metals, seven of them Cr's, were then 0.77 eV off, or 0.43 without Cr on BN, which was 2.2 eV too low. Three more were stopped unfinished.", "properties": {"electron barrier": {"bar": "missed, with an error in a change of substrate of 0.63 eV, against a bar of 0.40 and 1.31 for predicting no change", "least_change_taken_as_resolved": "0.65 eV"}, "hole barrier": {"bar": "missed, with an error in a change of substrate of 0.80 eV, against a bar of 0.40 and 1.71 for predicting no change", "least_change_taken_as_resolved": "0.8 eV"}}, "failed": {"a barrier's change between two metals on one substrate": "an error of 0.44 eV, against a bar of 0.40 and 0.38 for predicting no change", "work of separation": "an error in a change of 1.04 J/m², against a bar of 0.45 and 0.54 for predicting no change"}}, "known_limit": "Against measurements of liquid metals on crystals with a gap, this method's works of separation did worse than predicting no change. They are those of ideal, clean faces, and can be many times the measured ones, above all on diamond, SiC and nitrides.", "warnings": ["Under this face, InGaP₂'s ordered cell has planes with unlike shares of In and Ga, where a random alloy's are alike. So its bare levels and the values belong to this ordering and ending, and needn't be the alloy's.", "Cr₂AlC is taken to have no magnetic order, and so has no spin here, whether or not r²SCAN would give it a moment.", "InGaP₂ is a small ordered cell, which stands for a crystal whose mixed atoms are usually disordered. Its gap and band edges may differ from a random one's by a few tenths of an eV.", "Nothing tests how far the two crystals would react in time, or whether this interface could be grown. Other faces, endings or oxygen contents can give very different values."], "caution": "Some of these results are doubtful; see the notes after them.", "substrate": {"formula": "InGaP2", "space_group": "P-4m2", "lattice_lengths_A": [3.985, 3.985, 5.709], "face": "(100)", "cells_in_the_ending": 1, "outer_planes_before_relaxing": "GaP, InP at 2.0 Å", "on_the_relaxed_bare_face": "each element's outermost atom lies at a depth of 0.0 Å for P, 0.7 Å for Ga and 2.1 Å for In", "hse06_gap_eV": 1.78, "r2scan_rvv10_gap_without_spin_orbit_coupling_eV": 1.39, "spin_orbit_coupling_included": true, "bare_ionisation_energy_eV": 5.76, "bare_electron_affinity_eV": 3.98}, "film": {"formula": "Cr2AlC", "space_group": "P6_3/mmc", "lattice_lengths_A": [2.824, 2.824, 12.603], "face": "(0001)", "cells_in_the_ending": 1, "outer_planes_before_relaxing": "Cr, C at 1.1 Å, Cr at 2.1 Å", "on_the_relaxed_bare_face": "each element's outermost atom lies at a depth of 0.0 Å for Cr, 1.0 Å for C and 4.1 Å for Al", "note": "The lattice lengths are the unstrained crystal's, and the bare levels the strained film's.", "bare_work_function_eV": 4.69}, "fit": "16 cells of Cr₂AlC(0001) on 5 of InGaP₂(100), with [11-20] along [001], in 113.7 Å² and 248 atoms; the film is strained by +1.8% and +1.1% in the plane and −1.2% along its normal", "values": {"electron_barrier_eV": 0.69, "hole_barrier_eV": 1.09, "work_of_separation_J_per_m2": 3.17, "shortest_distance_across_A": 2.21, "interface_dipole_eV": 0.02}, "standard_errors": {}, "definitions": {"electron_barrier_eV": "The substrate's conduction edge less the Fermi level.", "hole_barrier_eV": "The Fermi level less the substrate's valence edge.", "work_of_separation_J_per_m2": "The energy to part the interface into two relaxed slabs, with the film still strained.", "shortest_distance_across_A": "The shortest distance between an atom of the substrate and one of the film.", "interface_dipole_eV": "How far joining raises the film's levels against the substrate's, from where a common vacuum level puts them."}, "search": ["the learned potential PET-MAD, with D3's dispersion, relaxed 32 placings of 4 pairs of endings, and has a work of separation of 2.97 J/m² for this one", "InGaP₂ ends, before relaxing and in one cell of its face, in GaP, InP at 2.0 Å", "Cr₂AlC ends, before relaxing and in one cell of its face, in Cr, C at 1.1 Å, Cr at 2.1 Å", "InGaP₂'s indices are on its ordered cell's axes, and its (100) is the (110) face of its parent zincblende"], "other_endings": ["in the same DFT with InGaP₂ ending in InP, GaP at 2.0 Å, which ranks 0.13 J/m² behind: electron barrier 0.65 eV, hole barrier 1.13 eV, dipole +0.41 eV and work of separation 3.04 J/m², with a bare ionisation energy of 5.42 eV for InGaP₂ and Cr–P nearest across (its joined cell's furthest atom, of P, moved 1.18 Å; less sure, for the start of a reaction or of mixing)", "in the same DFT with Cr₂AlC ending in Al, Cr at 2.1 Å, which ranks 1.37 J/m² behind: electron barrier 0.53 eV, hole barrier 1.25 eV, dipole +0.01 eV and work of separation 1.72 J/m², with a bare work function of 4.52 eV for Cr₂AlC and Al–P nearest across (its joined cell's furthest atom, of P, moved 0.71 Å)"], "bonding": "shortest distance across 2.21 Å (Cr–P, the film's atom first); contacts within 1.17 times their covalent radii and 0.7 Å of both atoms' shortest: Cr–P 13.2 per nm² at 2.21–2.54 Å, Cr–Ga 12.3 per nm² at 2.34–2.89 Å", "structure": {"cell_A": [[0.0, 5.709, 0.0], [-19.923, 0.0, 0.0], [0.0, 0.0, 48.0]], "symbols": "In P Ga P In P Ga P In P Ga P In P Ga P In P Ga P In P Ga P In P Ga P In P Ga P In P Ga P In P Ga P In P Ga P In P Ga P In P Ga P In P Ga P In P Ga P In P Ga P In P Ga P In P Ga P In P Ga P In P Ga P In P Ga P In P Ga P In P Ga P In P Ga P In P Ga P In P Ga P In P Ga P In P Ga P In P Ga P In P Ga P Al Cr C Cr Al Cr C Cr Al Cr C Cr Al Cr C Cr Al Cr C Cr Al Cr C Cr Al Cr C Cr Al Cr C Cr Al Cr C Cr Al Cr C Cr Al Cr C Cr Al Cr C Cr Al Cr C Cr Al Cr C Cr Al Cr C Cr Al Cr C Cr Al Cr C Cr Al Cr C Cr Al Cr C Cr Al Cr C Cr Al Cr C Cr Al Cr C Cr Al Cr C Cr Al Cr C Cr Al Cr C Cr Al Cr C Cr Al Cr C Cr Al Cr C Cr Al Cr C Cr Al Cr C Cr Al Cr C Cr Al Cr C Cr", "substrate_atoms": 120, "positions_from_the_learned_potential_A": [[-15.94, 5.31, 7.22], [-13.95, 3.95, 6.65], [-13.94, 2.84, 8.76], [-15.94, 1.53, 8.79], [-15.94, 5.7, 10.82], [-13.95, 4.13, 10.79], [-13.95, 2.85, 12.79], [-15.94, 1.55, 12.79], [-15.94, 0.0, 14.78], [-13.95, 4.16, 14.78], [-13.95, 2.85, 16.77], [-15.94, 1.55, 16.77], [-15.94, 0.0, 18.77], [-13.95, 4.16, 18.77], [-13.95, 2.85, 20.76], [-15.94, 1.55, 20.76], [-15.94, 0.0, 22.75], [-13.95, 4.16, 22.75], [-13.98, 2.83, 24.7], [-15.97, 1.55, 24.77], [-15.92, 0.09, 26.82], [-13.99, 4.18, 26.63], [-13.87, 3.56, 28.86], [-15.62, 1.03, 29.13], [-11.96, 5.31, 7.22], [-9.97, 3.95, 6.65], [-9.96, 2.84, 8.76], [-11.95, 1.53, 8.79], [-11.95, 5.7, 10.82], [-9.96, 4.13, 10.79], [-9.96, 2.85, 12.79], [-11.95, 1.55, 12.79], [-11.95, 0.0, 14.78], [-9.96, 4.16, 14.78], [-9.96, 2.85, 16.77], [-11.95, 1.55, 16.77], [-11.95, 0.0, 18.77], [-9.96, 4.16, 18.77], [-9.96, 2.85, 20.76], [-11.95, 1.55, 20.76], [-11.95, 0.0, 22.75], [-9.96, 4.16, 22.75], [-9.92, 2.79, 24.65], [-11.96, 1.57, 24.76], [-11.93, 5.63, 26.63], [-9.91, 4.15, 26.53], [-9.94, 3.55, 28.75], [-11.65, 5.59, 29.15], [-7.98, 5.31, 7.22], [-5.98, 3.95, 6.65], [-5.98, 2.84, 8.76], [-7.97, 1.53, 8.79], [-7.97, 5.7, 10.82], [-5.98, 4.13, 10.79], [-5.98, 2.85, 12.79], [-7.97, 1.55, 12.79], [-7.97, 0.0, 14.78], [-5.98, 4.16, 14.78], [-5.98, 2.85, 16.77], [-7.97, 1.55, 16.77], [-7.97, 0.0, 18.77], [-5.98, 4.16, 18.77], [-5.98, 2.85, 20.76], [-7.97, 1.55, 20.76], [-7.97, 0.0, 22.75], [-5.98, 4.16, 22.75], [-5.96, 2.87, 24.73], [-7.93, 1.55, 24.76], [-8.03, 0.11, 26.82], [-6.01, 4.25, 26.68], [-5.85, 3.53, 28.87], [-8.69, 1.12, 29.1], [-3.99, 5.31, 7.22], [-2.0, 3.95, 6.65], [-1.99, 2.84, 8.76], [-3.98, 1.53, 8.79], [-3.98, 5.7, 10.82], [-1.99, 4.13, 10.79], [-1.99, 2.85, 12.79], [-3.98, 1.55, 12.79], [-3.98, 0.0, 14.78], [-1.99, 4.16, 14.78], [-1.99, 2.85, 16.77], [-3.98, 1.55, 16.77], [-3.98, 0.0, 18.77], [-1.99, 4.16, 18.77], [-1.99, 2.85, 20.76], [-3.98, 1.55, 20.76], [-3.98, 0.0, 22.75], [-1.99, 4.16, 22.75], [-2.01, 2.84, 24.69], [-3.98, 1.54, 24.78], [-3.96, 0.03, 26.81], [-2.01, 4.08, 26.69], [-1.59, 3.13, 28.79], [-4.08, 1.06, 29.12], [-0.01, 5.31, 7.22], [-17.94, 3.95, 6.65], [-17.93, 2.84, 8.76], [-19.92, 1.53, 8.79], [-19.92, 5.7, 10.82], [-17.93, 4.13, 10.79], [-17.93, 2.85, 12.79], [0.0, 1.55, 12.79], [0.0, 0.0, 14.78], [-17.93, 4.16, 14.78], [-17.93, 2.85, 16.77], [0.0, 1.55, 16.77], [0.0, 0.0, 18.77], [-17.93, 4.16, 18.77], [-17.93, 2.85, 20.76], [0.0, 1.55, 20.76], [0.0, 0.0, 22.75], [-17.93, 4.16, 22.75], [-17.94, 2.87, 24.72], [-0.01, 1.58, 24.74], [-0.07, 0.01, 26.69], [-17.94, 4.24, 26.68], [-18.36, 3.51, 28.85], [-0.46, 0.97, 29.01], [-18.87, 3.98, 41.35], [-19.71, 5.41, 39.2], [-0.61, 3.98, 38.15], [-18.88, 3.98, 37.09], [-19.71, 5.42, 35.0], [-18.89, 3.99, 32.9], [-0.6, 3.99, 31.84], [-19.74, 5.46, 30.8], [-16.38, 2.56, 41.35], [-17.22, 3.98, 39.2], [-18.05, 2.55, 38.15], [-16.39, 2.55, 37.09], [-17.24, 3.98, 35.02], [-16.39, 2.58, 32.96], [-18.05, 2.57, 31.85], [-17.21, 3.98, 30.88], [-18.87, 1.13, 41.35], [-19.71, 2.55, 39.2], [-0.61, 1.12, 38.15], [-18.88, 1.12, 37.09], [-19.71, 2.56, 35.0], [-18.88, 1.14, 32.89], [-0.61, 1.14, 31.88], [-19.72, 2.54, 30.72], [-16.38, 5.41, 41.35], [-17.22, 1.12, 39.2], [-18.05, 5.41, 38.15], [-16.39, 5.41, 37.09], [-17.23, 1.13, 35.01], [-16.41, 5.39, 32.96], [-18.04, 5.44, 31.82], [-17.11, 1.16, 30.84], [-13.89, 3.98, 41.35], [-14.72, 5.41, 39.2], [-15.56, 3.98, 38.15], [-13.9, 3.98, 37.09], [-14.73, 5.4, 35.02], [-13.88, 3.96, 32.91], [-15.54, 3.97, 31.86], [-14.78, 5.45, 30.84], [-11.4, 2.56, 41.35], [-12.23, 3.98, 39.2], [-13.07, 2.55, 38.15], [-11.41, 2.55, 37.09], [-12.24, 3.97, 35.01], [-11.4, 2.57, 32.89], [-13.07, 2.56, 31.85], [-12.23, 4.03, 30.76], [-13.89, 1.13, 41.35], [-14.72, 2.55, 39.2], [-15.56, 1.12, 38.15], [-13.9, 1.12, 37.09], [-14.72, 2.56, 35.02], [-13.88, 1.14, 32.95], [-15.56, 1.11, 32.0], [-14.75, 2.48, 30.82], [-11.4, 5.41, 41.35], [-12.23, 1.12, 39.2], [-13.07, 5.41, 38.15], [-11.41, 5.41, 37.09], [-12.22, 1.12, 35.01], [-11.39, 5.37, 32.92], [-13.08, 5.4, 31.88], [-12.23, 1.09, 30.89], [-8.91, 3.98, 41.35], [-9.74, 5.41, 39.2], [-10.58, 3.98, 38.15], [-8.92, 3.98, 37.09], [-9.75, 5.4, 35.01], [-8.95, 4.0, 32.88], [-10.58, 3.97, 31.82], [-9.8, 5.46, 30.68], [-6.42, 2.56, 41.35], [-7.25, 3.98, 39.2], [-8.09, 2.55, 38.15], [-6.43, 2.55, 37.09], [-7.26, 3.98, 35.01], [-6.4, 2.54, 32.94], [-8.06, 2.55, 31.9], [-7.2, 3.97, 30.87], [-8.91, 1.13, 41.35], [-9.74, 2.55, 39.2], [-10.58, 1.12, 38.15], [-8.92, 1.12, 37.09], [-9.75, 2.55, 35.0], [-8.92, 1.09, 32.94], [-10.58, 1.11, 31.89], [-9.67, 2.48, 30.84], [-6.42, 5.41, 41.35], [-7.25, 1.12, 39.2], [-8.09, 5.41, 38.15], [-6.43, 5.41, 37.09], [-7.26, 1.12, 35.01], [-6.42, 5.4, 32.93], [-8.09, 5.4, 31.86], [-7.31, 1.12, 30.85], [-3.93, 3.98, 41.35], [-4.76, 5.41, 39.2], [-5.59, 3.98, 38.15], [-3.93, 3.98, 37.09], [-4.76, 5.41, 35.01], [-3.94, 3.98, 32.91], [-5.58, 3.97, 31.9], [-4.75, 5.44, 30.82], [-1.44, 2.56, 41.35], [-2.27, 3.98, 39.2], [-3.1, 2.55, 38.15], [-1.44, 2.55, 37.09], [-2.27, 3.98, 35.0], [-1.43, 2.54, 32.9], [-3.09, 2.55, 31.84], [-2.25, 3.99, 30.9], [-3.93, 1.13, 41.35], [-4.76, 2.55, 39.2], [-5.59, 1.12, 38.15], [-3.93, 1.12, 37.09], [-4.76, 2.55, 35.01], [-3.91, 1.13, 32.92], [-5.59, 1.11, 31.88], [-4.77, 2.5, 30.81], [-1.44, 5.41, 41.35], [-2.27, 1.12, 39.2], [-3.1, 5.41, 38.15], [-1.44, 5.41, 37.09], [-2.27, 1.13, 35.01], [-1.45, 5.44, 32.9], [-3.1, 5.44, 31.84], [-2.28, 1.16, 30.66]], "relaxed_positions_A": [[-15.94, 5.31, 7.22], [-13.95, 3.95, 6.65], [-13.94, 2.84, 8.76], [-15.94, 1.53, 8.79], [-15.94, 5.7, 10.82], [-13.95, 4.13, 10.79], [-13.95, 2.85, 12.79], [-15.94, 1.55, 12.79], [-15.94, 0.0, 14.78], [-13.95, 4.16, 14.78], [-13.95, 2.85, 16.77], [-15.94, 1.55, 16.77], [-15.94, 0.0, 18.77], [-13.95, 4.16, 18.77], [-13.95, 2.85, 20.76], [-15.94, 1.55, 20.76], [-15.94, 0.0, 22.75], [-13.95, 4.16, 22.75], [-13.94, 2.8, 24.73], [-15.96, 1.55, 24.77], [-15.92, 0.08, 26.83], [-13.97, 4.16, 26.65], [-13.91, 3.6, 28.92], [-15.63, 1.01, 29.18], [-11.96, 5.31, 7.22], [-9.97, 3.95, 6.65], [-9.96, 2.84, 8.76], [-11.95, 1.53, 8.79], [-11.95, 5.7, 10.82], [-9.96, 4.13, 10.79], [-9.96, 2.85, 12.79], [-11.95, 1.55, 12.79], [-11.95, 0.0, 14.78], [-9.96, 4.16, 14.78], [-9.96, 2.85, 16.77], [-11.95, 1.55, 16.77], [-11.95, 0.0, 18.77], [-9.96, 4.16, 18.77], [-9.96, 2.85, 20.76], [-11.95, 1.55, 20.76], [-11.95, 0.0, 22.75], [-9.96, 4.16, 22.75], [-9.89, 2.81, 24.69], [-11.91, 1.53, 24.81], [-11.84, 5.54, 26.69], [-9.78, 4.08, 26.65], [-9.04, 3.69, 28.88], [-11.68, 5.51, 29.21], [-7.98, 5.31, 7.22], [-5.98, 3.95, 6.65], [-5.98, 2.84, 8.76], [-7.97, 1.53, 8.79], [-7.97, 5.7, 10.82], [-5.98, 4.13, 10.79], [-5.98, 2.85, 12.79], [-7.97, 1.55, 12.79], [-7.97, 0.0, 14.78], [-5.98, 4.16, 14.78], [-5.98, 2.85, 16.77], [-7.97, 1.55, 16.77], [-7.97, 0.0, 18.77], [-5.98, 4.16, 18.77], [-5.98, 2.85, 20.76], [-7.97, 1.55, 20.76], [-7.97, 0.0, 22.75], [-5.98, 4.16, 22.75], [-5.92, 2.9, 24.75], [-7.89, 1.58, 24.71], [-8.02, 0.17, 26.75], [-5.98, 4.31, 26.66], [-5.95, 3.62, 28.88], [-8.77, 1.05, 29.12], [-3.99, 5.31, 7.22], [-2.0, 3.95, 6.65], [-1.99, 2.84, 8.76], [-3.98, 1.53, 8.79], [-3.98, 5.7, 10.82], [-1.99, 4.13, 10.79], [-1.99, 2.85, 12.79], [-3.98, 1.55, 12.79], [-3.98, 0.0, 14.78], [-1.99, 4.16, 14.78], [-1.99, 2.85, 16.77], [-3.98, 1.55, 16.77], [-3.98, 0.0, 18.77], [-1.99, 4.16, 18.77], [-1.99, 2.85, 20.76], [-3.98, 1.55, 20.76], [-3.98, 0.0, 22.75], [-1.99, 4.16, 22.75], [-1.99, 2.84, 24.69], [-3.96, 1.56, 24.76], [-3.91, 0.05, 26.8], [-1.99, 4.08, 26.68], [-1.77, 3.11, 28.81], [-4.13, 1.01, 29.13], [-0.01, 5.31, 7.22], [-17.94, 3.95, 6.65], [-17.93, 2.84, 8.76], [-19.92, 1.53, 8.79], [-19.92, 5.7, 10.82], [-17.93, 4.13, 10.79], [-17.93, 2.85, 12.79], [0.0, 1.55, 12.79], [0.0, 0.0, 14.78], [-17.93, 4.16, 14.78], [-17.93, 2.85, 16.77], [0.0, 1.55, 16.77], [0.0, 0.0, 18.77], [-17.93, 4.16, 18.77], [-17.93, 2.85, 20.76], [0.0, 1.55, 20.76], [0.0, 0.0, 22.75], [-17.93, 4.16, 22.75], [-17.93, 2.88, 24.74], [0.0, 1.58, 24.74], [-0.06, 0.03, 26.71], [-17.95, 4.22, 26.7], [-18.41, 3.56, 28.9], [-0.44, 0.97, 29.05], [-18.92, 3.93, 41.36], [-19.76, 5.35, 39.2], [-0.67, 3.92, 38.16], [-18.93, 3.92, 37.09], [-19.77, 5.36, 35.02], [-18.96, 3.93, 32.95], [-0.67, 3.93, 31.88], [-19.77, 5.4, 30.85], [-16.43, 2.5, 41.36], [-17.27, 3.92, 39.2], [-18.1, 2.5, 38.16], [-16.44, 2.49, 37.09], [-17.3, 3.92, 35.05], [-16.44, 2.52, 33.0], [-18.11, 2.49, 31.9], [-17.29, 3.91, 30.95], [-18.92, 1.07, 41.36], [-19.76, 2.5, 39.2], [-0.67, 1.07, 38.16], [-18.93, 1.07, 37.09], [-19.77, 2.49, 35.03], [-18.93, 1.08, 32.94], [-0.66, 1.08, 31.92], [-19.78, 2.47, 30.8], [-16.43, 5.36, 41.36], [-17.27, 1.07, 39.2], [-18.1, 5.35, 38.16], [-16.44, 5.35, 37.09], [-17.28, 1.07, 35.04], [-16.45, 5.33, 33.0], [-18.1, 5.36, 31.88], [-17.17, 1.08, 30.9], [-13.94, 3.93, 41.36], [-14.78, 5.35, 39.2], [-15.61, 3.92, 38.16], [-13.95, 3.92, 37.09], [-14.79, 5.34, 35.04], [-13.95, 3.91, 32.95], [-15.62, 3.91, 31.88], [-14.82, 5.41, 30.91], [-11.45, 2.5, 41.36], [-12.29, 3.92, 39.2], [-13.12, 2.5, 38.16], [-11.46, 2.49, 37.09], [-12.3, 3.91, 35.03], [-11.46, 2.52, 32.93], [-13.13, 2.5, 31.88], [-12.3, 4.0, 30.85], [-13.94, 1.07, 41.36], [-14.78, 2.5, 39.2], [-15.61, 1.07, 38.16], [-13.95, 1.07, 37.09], [-14.79, 2.51, 35.04], [-13.95, 1.08, 33.0], [-15.62, 1.07, 32.04], [-14.8, 2.44, 30.87], [-11.45, 5.36, 41.36], [-12.29, 1.07, 39.2], [-13.12, 5.35, 38.16], [-11.46, 5.35, 37.09], [-12.28, 1.07, 35.04], [-11.45, 5.33, 32.99], [-13.13, 5.35, 31.95], [-12.28, 1.02, 30.95], [-8.96, 3.93, 41.36], [-9.8, 5.35, 39.2], [-10.63, 3.92, 38.16], [-8.97, 3.92, 37.09], [-9.8, 5.33, 35.04], [-9.0, 3.93, 32.93], [-10.64, 3.9, 31.86], [-9.85, 5.38, 30.74], [-6.47, 2.5, 41.36], [-7.31, 3.92, 39.2], [-8.14, 2.5, 38.16], [-6.48, 2.49, 37.09], [-7.32, 3.92, 35.02], [-6.46, 2.48, 32.95], [-8.14, 2.48, 31.93], [-7.31, 3.9, 30.89], [-8.96, 1.07, 41.36], [-9.8, 2.5, 39.2], [-10.63, 1.07, 38.16], [-8.97, 1.07, 37.09], [-9.81, 2.5, 35.03], [-8.98, 1.03, 32.98], [-10.64, 1.05, 31.94], [-9.74, 2.41, 30.88], [-6.47, 5.36, 41.36], [-7.31, 1.07, 39.2], [-8.14, 5.35, 38.16], [-6.48, 5.35, 37.09], [-7.31, 1.06, 35.03], [-6.48, 5.34, 32.95], [-8.14, 5.33, 31.91], [-7.4, 1.05, 30.92], [-3.98, 3.93, 41.36], [-4.82, 5.35, 39.2], [-5.65, 3.92, 38.16], [-3.99, 3.92, 37.09], [-4.82, 5.35, 35.02], [-4.0, 3.92, 32.93], [-5.65, 3.92, 31.88], [-4.8, 5.4, 30.85], [-1.49, 2.5, 41.36], [-2.33, 3.92, 39.2], [-3.16, 2.5, 38.16], [-1.5, 2.49, 37.09], [-2.33, 3.93, 35.02], [-1.49, 2.49, 32.95], [-3.15, 2.49, 31.88], [-2.31, 3.91, 30.95], [-3.98, 1.07, 41.36], [-4.82, 2.5, 39.2], [-5.65, 1.07, 38.16], [-3.99, 1.07, 37.09], [-4.82, 2.49, 35.02], [-3.98, 1.07, 32.94], [-5.67, 1.06, 31.88], [-4.82, 2.44, 30.82], [-1.49, 5.36, 41.36], [-2.33, 1.07, 39.2], [-3.16, 5.35, 38.16], [-1.5, 5.35, 37.09], [-2.34, 1.07, 35.02], [-1.51, 5.38, 32.93], [-3.15, 5.37, 31.85], [-2.35, 1.11, 30.72]], "largest_force_eV_per_A": 0.03}, "notes_on_the_results": {"warnings": ["The joined cell has rearranged, moving an atom of P in InGaP₂ by 1.8 Å, and another search could end elsewhere.", "The crystals have begun to react or mix, and the values include that. These atoms have lost at least half of their shortest bonds to their own crystal, and are bonded to the other: 2 P of InGaP₂ (from Ga to Cr) and 2 Ga of InGaP₂ (from P to Cr)."]}, "run_times": ["structure search with the learned potential PET-MAD and D3 (248 atoms): 349 s on 16 vCPUs (Intel Xeon).", "r²SCAN+rVV10 potentials and edges of a bulk crystal in our DFT code (4 atoms): 5 s on 16 vCPUs (AMD EPYC).", "HSE06 band edges of a bulk crystal in our DFT code (4 atoms): 8 s on 16 vCPUs (AMD EPYC).", "r²SCAN+rVV10 relaxation of a slab in our DFT code, 8 runs (120 to 248 atoms): 273 to 3,679 s each on 16 vCPUs (Intel Xeon).", "r²SCAN+rVV10 single point of a slab in our DFT code, 3 runs (248 atoms): 270 to 468 s each on 60 vCPUs (Intel Xeon).", "r²SCAN+rVV10 single point of a slab in our DFT code, 4 runs (120 to 128 atoms): 175 to 347 s each on 16 vCPUs (Intel Xeon)."]}